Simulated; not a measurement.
{"subject": "Diffusion of Mo's own atoms along the coincidence interface of Mo(110) with Si-terminated 3C-SiC(111)", "series": ["Solutes and the host's own atoms diffusing along the coincidence interface of Mo(110) with Si-terminated 3C-SiC(111), in which the moving element changes", "Diffusion of the host's own atoms along interfaces of Mo (bcc), in which the liner or cap changes"], "method": "Plane-wave PAW r²SCAN, at a cutoff of 450 eV, with no spin–orbit coupling, zero-point energy, tunnelling or entropy. The periodic cell has 150 sites and one defect, 8.2 Å from its images. Its size is fixed, as are the atoms at its second interface, 13.0 Å away through the Mo and 10.1 Å on the other side. The perfect crystal's cell has 128 sites, and meshes that are about as dense. A learned potential proposed the defect's forms and the hops between them, some of several atoms at once, from 4.5 Å into the Mo, where heights are negative, to 1.0 Å beyond the interface. An optimiser of ours then relaxed on r²SCAN's forces the forms that might be lowest, and the forms and saddles of the lowest routes, aiming at 0.03 eV/Å, on 5 k-points and with a Gaussian smearing of 0.25 eV. Those runs had no spin. Each relaxed hop was traced from end to end, in steps that move no atom by more than about 1 Å, so a short one may have no points but its ends and its top. No frequencies were calculated. Each energy is a single point on 30 k-points, with a search for lower electronic states, extrapolated from a smearing of 0.15 eV. There the program solves a few k-points and interpolates to the rest, and the search's trials take a coarser mesh. The other methods are such single points on r²SCAN's deciding structures, on 30 k-points, scaled to their own volume of Mo: PBEsol (390 eV, lengths × 0.9932) and RPBE (390 eV, lengths × 1.008). Lengths, charges and moments are r²SCAN's. A route is a chain of hops that carries the defect on without end, at least partly along the named direction, and its migration barrier is its highest point over that defect's lowest form. An activation energy adds the cost of forming that defect, with the host's atoms taken from or given to the perfect crystal.", "known_errors": "In random cases without a gap, a second search, twice as hard and on another potential, changed the easiest direction's value by 0.03 eV on average (2% of the mean value), and by over 0.1 eV in 4 of 32, and the other direction's by 0.02 eV on average (1% of the mean value), and by over 0.1 eV in 3 of 32. In tests, mostly of metals' grain boundaries, a new search in a cell of about twice the area changed the easiest direction's value by 0.15 eV on average (8% of the mean value), and by over 0.1 eV in 7 of 12, and the other direction's by 0.13 eV on average (6% of the mean value), and by over 0.1 eV in 3 of 11. One ordered boundary or interface at 0 K isn't a real one, which is more disordered and has many routes.", "lab_check": "This sort missed its lab check, of activation energies along wires' interfaces. Differences between liners or caps were off by 0.39 eV, or 128% of their measured size. Real liners and caps are often amorphous, and ours are crystals.", "clean_interface": {"method": "r²SCAN", "surface_cells_of_wire_and_partner": [6, 5], "angle_between_their_shortest_lattice_vectors_deg": 19.5, "wire_strain_percent": 0, "partner_principal_strains_percent": [2.3, 0.2], "wire_thickness_A": 13.0, "partner_thickness_A": 10.2, "wire_atoms_in_a_full_layer": 12, "wire_atoms_added_at_the_interface": -2, "wires_outer_layers": [{"atoms": 10, "spacing_from_the_partners_first_layer_A": 1.9}], "pairs_across_the_interface": {"Mo-C": {"shortest_A": 2.52, "within_2.76_A": {"pairs_per_nm2": 11.9, "mean_A": 2.53}}, "Mo-Si": {"shortest_A": 2.52, "within_3.18_A": {"pairs_per_nm2": 35.6, "mean_A": 2.62}}}, "work_of_separation_J_m2": 4.15, "parted_face": "The faces keep the interface's own arrangement or number of atoms, so they aren't both perfect.", "work_of_adhesion_against_a_perfect_face_J_m2": 3.71, "work_of_parting_one_layer_within_the_wire_J_m2": 5.89, "found_by": "learned potentials' searches over translations and the number of the wire's atoms, with the lowest forms relaxed in r²SCAN. The orientation and termination were chosen, and the interface was kept sharp."}, "in_the_perfect_crystal": [{"defect": "the Mo vacancy", "searched": {"PET-MAD": {"starts": 5, "forms": 1, "paths": 2}, "r²SCAN": {"forms": 1, "paths": 1}}, "forms": [{"form": "A", "emptiest_Mo_site_before_it_was_emptied": {"neighbours_A": {"Mo": [2.73, 2.73, 2.73, 2.73, 2.73, 2.73, 2.73, 2.73, 3.15, 3.15, 3.15, 3.15, 3.15, 3.15]}, "next_atom_beyond_those_A": 4.46, "Voronoi_volume_A3": 15.6}, "nearest_atom_to_that_site_now_A": 2.71, "over_the_lowest_form_eV": {"r²SCAN": 0.0}}], "formation_energy_eV": {"r²SCAN": 3.06, "PBEsol": 2.98, "RPBE": 2.76}, "main_hops": [{"hop": 1, "between_forms": ["A", "A"], "atoms_that_move_A": [["Mo", 2.7]], "Mo_at_the_top": {"neighbours_A": {"Mo": [2.65, 2.65, 2.66, 2.68, 2.68, 2.69]}, "next_atom_beyond_those_A": 3.27, "Voronoi_volume_A3": 19.3, "Bader_charge_e": 0.13}, "top_over_its_two_ends_eV": {"r²SCAN": [1.35, 1.35]}, "top_over_the_lowest_form_eV": {"r²SCAN": 1.35}}], "lowest_route_in_any_direction": {"hops_in_a_repeat": 1, "repeat_A": 2.74, "highest_hop": 1, "migration_barrier_eV": {"r²SCAN": 1.35, "PBEsol": 1.25, "RPBE": 1.19}}}, {"defect": "the Mo interstitial", "searched": {"PET-MAD": {"starts": 39, "forms": 3, "paths": 282}, "r²SCAN": {"forms": 3, "paths": 6, "further_tops_looked_at": 29}}, "forms": [{"form": "A", "Mo_atom_farthest_off_a_site": {"neighbours_A": {"Mo": [2.22, 2.28, 2.49, 2.63, 2.63, 2.77, 2.78]}, "next_atom_beyond_those_A": 3.04, "Voronoi_volume_A3": 13.9, "from_the_nearest_Mo_site_A": 1.11, "Bader_charge_e": -0.23}, "host_atoms_well_off_their_sites": 2, "over_the_lowest_form_eV": {"r²SCAN": 0.0}}, {"form": "B", "Mo_atom_farthest_off_a_site": {"neighbours_A": {"Mo": [2.22, 2.28, 2.49, 2.63, 2.63, 2.77, 2.77]}, "next_atom_beyond_those_A": 3.03, "Voronoi_volume_A3": 13.9, "from_the_nearest_Mo_site_A": 1.11, "Bader_charge_e": -0.23}, "host_atoms_well_off_their_sites": 2, "over_the_lowest_form_eV": {"r²SCAN": 0.0}}], "formation_energy_eV": {"r²SCAN": 7.97, "PBEsol": 7.82, "RPBE": 7.41}, "main_hops": [{"hop": 1, "between_forms": ["A", "B"], "atoms_that_move_A": [["Mo", 0.72]], "Mo_at_the_top": {"neighbours_A": {"Mo": [2.25, 2.25, 2.54, 2.54, 2.7, 2.7, 2.85, 2.86]}, "next_atom_beyond_those_A": 3.25, "Voronoi_volume_A3": 13.9, "Bader_charge_e": -0.26}, "top_over_its_two_ends_eV": {"r²SCAN": [0.07, 0.07]}, "top_over_the_lowest_form_eV": {"r²SCAN": 0.07}}], "lowest_route_in_any_direction": {"hops_in_a_repeat": 2, "repeat_A": 5.46, "highest_hop": 1, "migration_barrier_eV": {"r²SCAN": 0.07, "PBEsol": 0.05, "RPBE": 0.06}}}], "at_the_interface": [{"defect": "the Mo vacancy", "searched": {"PET-MAD": {"starts": 43, "forms": 12, "paths": 68}, "r²SCAN": {"forms": 6, "paths": 4}}, "forms": [{"form": "A", "emptiest_Mo_site_before_it_was_emptied": {"height_A": -0.94, "neighbours_A": {"Mo": [2.45, 2.75, 3.0, 3.02, 3.05], "Si": [2.52, 2.62, 2.75], "C": [2.53]}, "next_atom_beyond_those_A": 3.13, "Voronoi_volume_A3": 16.7}, "nearest_atom_to_that_site_now_A": 2.21, "over_the_lowest_form_eV": {"r²SCAN": 0.0}}, {"form": "B", "emptiest_Mo_site_before_it_was_emptied": {"height_A": -0.94, "neighbours_A": {"Mo": [2.46, 2.75, 2.91, 3.08, 3.08], "C": [2.53], "Si": [2.56, 2.59, 2.7]}, "next_atom_beyond_those_A": 3.13, "Voronoi_volume_A3": 16.5}, "nearest_atom_to_that_site_now_A": 2.23, "over_the_lowest_form_eV": {"r²SCAN": 0.22}}, {"form": "C", "emptiest_Mo_site_before_it_was_emptied": {"height_A": -0.97, "neighbours_A": {"Mo": [2.5, 2.96, 2.99, 3.0, 3.05, 3.09, 3.16, 3.18, 3.19, 3.21], "C": [2.54], "Si": [2.55, 2.62, 2.72]}, "next_atom_beyond_those_A": 3.91, "Voronoi_volume_A3": 16.4}, "nearest_atom_to_that_site_now_A": 2.2, "over_the_lowest_form_eV": {"r²SCAN": 0.49}}, {"form": "D", "emptiest_Mo_site_before_it_was_emptied": {"height_A": -0.95, "neighbours_A": {"C": [2.52], "Si": [2.58, 2.63, 2.64], "Mo": [2.61, 2.63]}, "next_atom_beyond_those_A": 2.96, "Voronoi_volume_A3": 16.7}, "nearest_atom_to_that_site_now_A": 2.47, "over_the_lowest_form_eV": {"r²SCAN": 0.5}}, {"form": "E", "emptiest_Mo_site_before_it_was_emptied": {"height_A": -0.95, "neighbours_A": {"C": [2.52], "Si": [2.56, 2.63, 2.69], "Mo": [2.6, 2.87, 2.97, 3.0, 3.04, 3.08, 3.13]}, "next_atom_beyond_those_A": 3.25, "Voronoi_volume_A3": 16.7}, "nearest_atom_to_that_site_now_A": 2.38, "over_the_lowest_form_eV": {"r²SCAN": 0.96}}, {"form": "F", "emptiest_Mo_site_before_it_was_emptied": {"height_A": -3.16, "neighbours_A": {"Mo": [2.63, 2.66, 2.68, 2.69, 2.76, 2.76, 2.78, 2.97, 2.99, 3.13, 3.19, 3.2, 3.22]}, "next_atom_beyond_those_A": 3.95, "Voronoi_volume_A3": 15.9}, "nearest_atom_to_that_site_now_A": 2.41, "over_the_lowest_form_eV": {"r²SCAN": 1.6}}], "formation_energy_eV": {"r²SCAN": 1.09, "PBEsol": 1.2, "RPBE": 1.03}, "main_hops": [{"hop": 1, "between_forms": ["A", "B"], "atoms_that_move_A": [["Mo", 3.36]], "Mo_at_the_top": {"height_A": -1.22, "neighbours_A": {"Mo": [2.42, 2.56, 2.68, 2.74, 2.99, 3.04], "Si": [2.47, 3.04]}, "next_atom_beyond_those_A": 3.13, "Voronoi_volume_A3": 18.2, "Bader_charge_e": 0.11}, "top_over_its_two_ends_eV": {"r²SCAN": [1.54, 1.32]}, "top_over_the_lowest_form_eV": {"r²SCAN": 1.54}}, {"hop": 2, "between_forms": ["A", "B"], "atoms_that_move_A": [["Mo", 2.48]], "Mo_at_the_top": {"height_A": -1.35, "neighbours_A": {"Mo": [2.49, 2.54, 2.67, 2.71, 2.94, 3.05], "Si": [2.55, 3.13]}, "next_atom_beyond_those_A": 3.15, "Voronoi_volume_A3": 18.7, "Bader_charge_e": 0.07}, "top_over_its_two_ends_eV": {"r²SCAN": [1.57, 1.35]}, "top_over_the_lowest_form_eV": {"r²SCAN": 1.57}}, {"hop": 3, "between_forms": ["A", "D"], "atoms_that_move_A": [["Mo", 3.39]], "Mo_at_the_top": {"height_A": -1.23, "neighbours_A": {"Mo": [2.36, 2.65, 2.66, 2.96, 2.97, 2.99], "Si": [2.55, 2.92]}, "next_atom_beyond_those_A": 3.1, "Voronoi_volume_A3": 18.4, "Bader_charge_e": 0.15}, "top_over_its_two_ends_eV": {"r²SCAN": [1.62, 1.12]}, "top_over_the_lowest_form_eV": {"r²SCAN": 1.62}}, {"hop": 4, "between_forms": ["B", "D"], "atoms_that_move_A": [["Mo", 3.28]], "Mo_at_the_top": {"height_A": -1.24, "neighbours_A": {"Mo": [2.35], "Si": [2.44]}, "next_atom_beyond_those_A": 2.74, "Voronoi_volume_A3": 18.9, "Bader_charge_e": 0.09}, "top_over_its_two_ends_eV": {"r²SCAN": [1.77, 1.49]}, "top_over_the_lowest_form_eV": {"r²SCAN": 1.99}}], "lowest_route_along_[-111]": {"hops_in_a_repeat": 2, "repeat_A": {"[-111]": 5.46, "[1-12]": 0.0}, "highest_hop": 2, "migration_barrier_eV": {"r²SCAN": 1.57, "PBEsol": 1.61, "RPBE": 1.45}}, "lowest_route_along_[1-12]": {"hops_in_a_repeat": 3, "repeat_A": {"[-111]": 2.73, "[1-12]": 7.72}, "highest_hop": 4, "migration_barrier_eV": {"r²SCAN": 1.99, "PBEsol": 2.06, "RPBE": 1.87}}}, {"defect": "the Mo interstitial", "searched": {"PET-MAD": {"starts": 215, "forms": 10, "paths": 128}, "r²SCAN": {"forms": 5, "paths": 13, "further_tops_looked_at": 3}}, "forms": [{"form": "A", "Mo_atom_farthest_off_a_site": {"height_A": -1.37, "neighbours_A": {"Si": [2.43], "Mo": [2.47, 2.53, 2.56, 2.57, 2.64]}, "next_atom_beyond_those_A": 2.92, "Voronoi_volume_A3": 15.2, "from_the_nearest_Mo_site_A": 1.38, "Bader_charge_e": -0.04}, "host_atoms_well_off_their_sites": 2, "over_the_lowest_form_eV": {"r²SCAN": 0.0}}, {"form": "B", "Mo_atom_farthest_off_a_site": {"height_A": -1.27, "neighbours_A": {"Mo": [2.49, 2.54, 2.55, 2.63, 2.74, 2.92, 3.13], "Si": [2.68, 2.75, 3.07]}, "next_atom_beyond_those_A": 3.16, "Voronoi_volume_A3": 15.3, "from_the_nearest_Mo_site_A": 1.34, "Bader_charge_e": 0.01}, "host_atoms_well_off_their_sites": 3, "over_the_lowest_form_eV": {"r²SCAN": 0.15}}, {"form": "C", "Mo_atom_farthest_off_a_site": {"height_A": -1.23, "neighbours_A": {"Si": [2.53, 3.02, 3.16], "Mo": [2.56, 2.59, 2.64, 2.69, 2.72, 2.88, 3.01, 3.08], "C": [3.28, 3.29]}, "next_atom_beyond_those_A": 3.74, "Voronoi_volume_A3": 15.8, "from_the_nearest_Mo_site_A": 1.58, "Bader_charge_e": -0.02}, "host_atoms_well_off_their_sites": 4, "over_the_lowest_form_eV": {"r²SCAN": 0.23}}, {"form": "D", "Mo_atom_farthest_off_a_site": {"height_A": -1.3, "neighbours_A": {"Mo": [2.43, 2.46, 2.6, 2.64, 2.68, 2.69], "Si": [2.48]}, "next_atom_beyond_those_A": 2.98, "Voronoi_volume_A3": 14.5, "from_the_nearest_Mo_site_A": 1.67, "Bader_charge_e": -0.15}, "host_atoms_well_off_their_sites": 3, "over_the_lowest_form_eV": {"r²SCAN": 0.3}}], "formation_energy_eV": {"r²SCAN": 1.98, "PBEsol": 2.11, "RPBE": 1.86}, "main_hops": [{"hop": 1, "between_forms": ["C", "A"], "atoms_that_move_A": [["Mo", 0.93]], "Mo_at_the_top": {"height_A": -1.23, "neighbours_A": {"Si": [2.59, 2.86], "Mo": [2.61, 2.65, 2.66, 2.72, 2.75, 2.76, 3.04, 3.23], "C": [3.03]}, "next_atom_beyond_those_A": 3.39, "Voronoi_volume_A3": 16.4, "Bader_charge_e": 0.13}, "top_over_its_two_ends_eV": {"r²SCAN": [0.03, 0.26]}, "top_over_the_lowest_form_eV": {"r²SCAN": 0.26}}, {"hop": 2, "between_forms": ["B", "C"], "atoms_that_move_A": [["Mo", 0.78]], "Mo_at_the_top": {"height_A": -1.15, "neighbours_A": {"Si": [2.49, 2.96, 3.16], "Mo": [2.6, 2.61, 2.74, 2.78, 2.93, 3.02, 3.03, 3.09], "C": [2.83]}, "next_atom_beyond_those_A": 3.23, "Voronoi_volume_A3": 16.2, "Bader_charge_e": 0.14}, "top_over_its_two_ends_eV": {"r²SCAN": [0.13, 0.05]}, "top_over_the_lowest_form_eV": {"r²SCAN": 0.28}}, {"hop": 3, "between_forms": ["A", "D"], "atoms_that_move_A": [["Mo", 1.77], ["Mo", 1.53], ["Mo", 1.35], ["Mo", 0.8]], "Mo_at_the_top": {"height_A": -1.28, "neighbours_A": {"Mo": [2.39, 2.48, 2.57, 2.66, 2.72, 2.81, 2.93], "Si": [2.45]}, "next_atom_beyond_those_A": 3.1, "Voronoi_volume_A3": 14.9, "Bader_charge_e": -0.12}, "top_over_its_two_ends_eV": {"r²SCAN": [0.37, 0.07]}, "top_over_the_lowest_form_eV": {"r²SCAN": 0.37}}, {"hop": 4, "between_forms": ["B", "D"], "atoms_that_move_A": [["Mo", 1.15], ["Mo", 0.97]], "Mo_at_the_top": {"height_A": -0.92, "neighbours_A": {"Mo": [2.48, 2.57], "C": [2.51], "Si": [2.53, 2.63, 2.7]}, "next_atom_beyond_those_A": 2.98, "Voronoi_volume_A3": 16.5, "Bader_charge_e": 0.18}, "top_over_its_two_ends_eV": {"r²SCAN": [0.27, 0.12]}}, {"hop": 5, "between_forms": ["A", "D"], "atoms_that_move_A": [["Mo", 1.34], ["Mo", 1.12], ["Mo", 1.01]], "Mo_at_the_top": {"height_A": -1.33, "neighbours_A": {"Mo": [2.37, 2.51, 2.55, 2.55, 2.73, 2.9, 2.96], "Si": [2.45]}, "next_atom_beyond_those_A": 3.27, "Voronoi_volume_A3": 15.0, "Bader_charge_e": -0.05}, "top_over_its_two_ends_eV": {"r²SCAN": [0.57, 0.27]}, "top_over_the_lowest_form_eV": {"r²SCAN": 0.57}}], "lowest_route_along_[-111]": {"highest_hop": 4}, "lowest_route_along_[1-12]": {"hops_in_a_repeat": 2, "repeat_A": {"[-111]": 2.73, "[1-12]": 7.72}, "highest_hop": 5, "migration_barrier_eV": {"r²SCAN": 0.57, "PBEsol": 0.51, "RPBE": 0.54}}}], "result": {"in the perfect crystal": {"carried_in_r²SCAN_by": "the Mo vacancy", "activation_energy_eV": {"r²SCAN": 4.42, "PBEsol": 4.23, "RPBE": 3.95}}, "along [-111]": {"carried_in_r²SCAN_by": "the Mo interstitial", "activation_energy_eV": {"r²SCAN": 2.4, "PBEsol": 2.51, "RPBE": 2.28}}, "along [1-12]": {"carried_in_r²SCAN_by": "the Mo interstitial", "activation_energy_eV": {"r²SCAN": 2.55, "PBEsol": 2.62, "RPBE": 2.4}}, "easiest_direction_less_the_perfect_crystal_eV": {"r²SCAN": -2.01, "PBEsol": -1.71, "RPBE": -1.67}, "agreement": "The methods agree on the sign. In r²SCAN, PBEsol and RPBE the activation energy is lower along the interface. They span 0.34 eV, or 17% of the largest.", "log10_rates": {"about": "The common logarithm of (kT/h) exp(−E/kT), per second, with that activation energy as E. The prefactor is assumed, and entropies and correlation are left out, so it may be off by a few powers of ten.", "at_100_C": {"easiest direction": {"r²SCAN": -19.5, "PBEsol": -21.0, "RPBE": -17.9, "spread": 3.1}, "perfect crystal": {"r²SCAN": -46.8, "PBEsol": -44.2, "RPBE": -40.5, "spread": 6.3}}, "at_400_C": {"easiest direction": {"r²SCAN": -4.8, "PBEsol": -5.6, "RPBE": -3.9, "spread": 1.7}, "perfect crystal": {"r²SCAN": -19.9, "PBEsol": -18.5, "RPBE": -16.4, "spread": 3.5}}}}, "structures": {"of": "the Mo interstitial, at the interface, relaxed in r²SCAN", "cell_A": [[-2.7286, 7.7175, 0.0], [-10.9142, 0.0, 0.0], [0.1092, -0.5503, 23.1472]], "interface_at_z_A": 11.57, "symbols": "Si Si Si Si Si Si Si Si Si Si C C C C C C C C C C Mo Mo Mo Mo Mo Mo Mo Mo Mo Mo Mo Mo Si Si Si Si Si Si Si Si Si Si C C C C C C C C C C Si Si Si Si Si Si Si Si Si Si C C C C C C C C C C Si Si Si Si Si Si Si Si Si Si C C C C C C C C C C Mo Mo Mo Mo Mo Mo Mo Mo Mo Mo Mo Mo Mo Mo Mo Mo Mo Mo Mo Mo Mo Mo Mo Mo Mo Mo Mo Mo Mo Mo Mo Mo Mo Mo Mo Mo Mo Mo Mo Mo Mo Mo Mo Mo Mo Mo Mo Mo Mo Mo Mo Mo Mo Mo Mo Mo Mo Mo Mo", "lowest_form_A": [[2.73, -4.57, 20.08], [2.73, -1.49, 20.02], [5.46, -6.15, 20.09], [5.44, -3.02, 20.08], [8.15, -7.68, 20.03], [8.19, -4.57, 20.08], [8.18, -1.49, 20.02], [10.92, -6.15, 20.09], [10.9, -3.02, 20.08], [2.69, -7.68, 20.03], [3.64, -3.02, 20.58], [6.36, -7.69, 20.55], [6.38, -4.57, 20.77], [6.39, -1.48, 20.67], [9.07, -6.13, 20.8], [9.09, -3.02, 20.58], [11.82, -7.69, 20.55], [11.84, -4.57, 20.77], [0.93, -1.48, 20.67], [3.62, -6.13, 20.8], [1.3, -2.69, 22.59], [3.32, -7.82, 22.62], [2.3, -5.28, 22.69], [4.06, -2.7, 22.7], [6.01, -7.83, 22.69], [5.06, -5.27, 22.64], [6.76, -2.69, 22.59], [8.78, -7.82, 22.62], [7.76, -5.28, 22.69], [9.51, -2.7, 22.7], [11.47, -7.83, 22.69], [10.52, -5.27, 22.64], [2.75, -7.7, 12.59], [2.7, -4.63, 12.56], [2.68, -1.59, 12.58], [5.47, -6.18, 12.57], [5.44, -3.06, 12.6], [8.2, -7.7, 12.59], [8.11, -4.64, 12.55], [8.17, -1.52, 12.57], [10.92, -6.18, 12.59], [10.86, -3.09, 12.52], [3.65, -6.16, 13.16], [3.62, -3.1, 13.21], [6.36, -7.74, 13.16], [6.34, -4.63, 13.24], [6.37, -1.52, 13.24], [9.09, -6.15, 13.19], [9.06, -3.09, 13.15], [11.85, -7.7, 13.2], [11.81, -4.63, 13.18], [0.89, -1.55, 13.19], [0.9, -1.54, 15.07], [3.64, -6.15, 15.06], [3.62, -3.08, 15.08], [6.36, -7.72, 15.06], [6.36, -4.62, 15.1], [6.37, -1.52, 15.1], [9.09, -6.15, 15.08], [9.08, -3.07, 15.05], [11.82, -7.7, 15.08], [11.81, -4.61, 15.07], [4.55, -7.7, 15.65], [4.54, -4.62, 15.69], [4.55, -1.53, 15.68], [7.27, -6.17, 15.68], [7.28, -3.08, 15.68], [10.01, -7.68, 15.68], [10.0, -4.6, 15.67], [10.0, -1.53, 15.66], [12.73, -6.15, 15.67], [1.81, -3.08, 15.67], [1.81, -3.06, 17.56], [4.55, -7.68, 17.55], [4.54, -4.6, 17.58], [4.54, -1.52, 17.57], [7.26, -6.15, 17.57], [7.28, -3.06, 17.56], [10.01, -7.68, 17.56], [9.99, -4.59, 17.57], [10.0, -1.52, 17.56], [12.72, -6.14, 17.57], [2.72, -1.51, 18.12], [5.44, -6.13, 18.19], [5.47, -3.06, 18.18], [8.2, -7.68, 18.16], [8.18, -4.61, 18.18], [8.18, -1.51, 18.13], [10.9, -6.12, 18.19], [10.93, -3.06, 18.18], [2.74, -7.68, 18.15], [2.72, -4.61, 18.19], [11.27, -3.41, 1.7], [10.39, -0.84, 1.71], [12.22, -5.98, 1.67], [3.08, -3.43, 1.66], [2.17, -0.86, 1.7], [4.02, -6.0, 1.7], [5.82, -3.41, 1.69], [4.93, -0.84, 1.7], [6.76, -5.98, 1.67], [8.54, -3.43, 1.66], [7.63, -0.86, 1.7], [9.48, -6.0, 1.7], [10.37, -4.69, 3.89], [9.46, -2.11, 3.91], [11.28, -7.27, 3.92], [2.17, -4.7, 3.9], [1.28, -2.12, 3.9], [3.08, -7.27, 3.9], [4.91, -4.7, 3.88], [3.99, -2.11, 3.89], [5.81, -7.27, 3.91], [7.64, -4.69, 3.89], [6.74, -2.12, 3.88], [8.54, -7.26, 3.89], [9.44, -5.96, 6.11], [8.56, -3.39, 6.09], [7.63, -0.8, 6.08], [12.18, -5.96, 6.12], [11.26, -3.4, 6.11], [10.36, -0.82, 6.12], [3.97, -5.98, 6.12], [3.09, -3.4, 6.08], [2.16, -0.81, 6.1], [6.71, -5.96, 6.09], [5.8, -3.4, 6.07], [4.89, -0.82, 6.1], [8.45, -7.2, 8.34], [7.65, -4.62, 8.27], [6.76, -2.08, 8.18], [11.18, -7.2, 8.37], [10.32, -4.66, 8.34], [9.48, -2.03, 8.41], [3.03, -7.28, 8.42], [2.19, -4.7, 8.34], [1.28, -2.17, 8.32], [5.73, -7.21, 8.35], [4.84, -4.69, 8.25], [3.98, -2.07, 8.28], [8.95, -3.19, 10.59], [5.79, -3.32, 10.2], [6.71, -0.98, 10.49], [0.68, -1.49, 10.61], [6.66, -8.21, 10.6], [12.04, -7.74, 10.67], [9.3, -6.02, 10.56], [3.75, -6.09, 10.58], [6.7, -5.61, 10.4], [11.75, -4.64, 10.61], [3.17, -3.16, 10.48]], "top_of_the_easiest_route_A": [[2.73, -4.57, 20.08], [2.73, -1.49, 20.02], [5.46, -6.15, 20.09], [5.44, -3.02, 20.08], [8.15, -7.68, 20.03], [8.19, -4.57, 20.08], [8.18, -1.49, 20.02], [10.92, -6.15, 20.09], [10.9, -3.02, 20.08], [2.69, -7.68, 20.03], [3.64, -3.02, 20.58], [6.36, -7.69, 20.55], [6.38, -4.57, 20.77], [6.39, -1.48, 20.67], [9.07, -6.13, 20.8], [9.09, -3.02, 20.58], [11.82, -7.69, 20.55], [11.84, -4.57, 20.77], [0.93, -1.48, 20.67], [3.62, -6.13, 20.8], [1.3, -2.69, 22.59], [3.32, -7.82, 22.62], [2.3, -5.28, 22.69], [4.06, -2.7, 22.7], [6.01, -7.83, 22.69], [5.06, -5.27, 22.64], [6.76, -2.69, 22.59], [8.78, -7.82, 22.62], [7.76, -5.28, 22.69], [9.51, -2.7, 22.7], [11.47, -7.83, 22.69], [10.52, -5.27, 22.64], [2.76, -7.63, 12.6], [2.71, -4.55, 12.58], [2.74, -1.46, 12.52], [5.46, -6.06, 12.57], [5.43, -2.96, 12.65], [8.22, -7.7, 12.52], [8.18, -4.55, 12.55], [8.18, -1.45, 12.62], [10.92, -6.11, 12.55], [10.91, -2.98, 12.57], [3.65, -6.08, 13.18], [3.62, -3.0, 13.22], [6.38, -7.63, 13.16], [6.37, -4.53, 13.18], [6.38, -1.46, 13.29], [9.1, -6.11, 13.14], [9.11, -3.01, 13.18], [11.85, -7.62, 13.21], [11.82, -4.55, 13.18], [0.93, -1.45, 13.19], [0.91, -1.47, 15.07], [3.64, -6.09, 15.08], [3.62, -3.01, 15.09], [6.37, -7.64, 15.05], [6.37, -4.55, 15.07], [6.37, -1.46, 15.12], [9.09, -6.1, 15.05], [9.1, -3.01, 15.07], [11.83, -7.63, 15.09], [11.81, -4.56, 15.06], [4.56, -7.64, 15.66], [4.55, -4.55, 15.68], [4.54, -1.47, 15.68], [7.28, -6.1, 15.66], [7.29, -3.02, 15.68], [10.02, -7.62, 15.68], [10.0, -4.56, 15.67], [10.02, -1.47, 15.67], [12.74, -6.09, 15.68], [1.81, -3.02, 15.68], [1.81, -3.03, 17.56], [4.55, -7.65, 17.55], [4.54, -4.56, 17.58], [4.54, -1.48, 17.57], [7.27, -6.11, 17.56], [7.28, -3.03, 17.56], [10.01, -7.64, 17.56], [10.0, -4.57, 17.57], [10.0, -1.48, 17.57], [12.73, -6.1, 17.57], [2.72, -1.48, 18.13], [5.45, -6.1, 18.18], [5.48, -3.03, 18.18], [8.2, -7.65, 18.16], [8.18, -4.58, 18.18], [8.18, -1.48, 18.13], [10.91, -6.1, 18.19], [10.93, -3.03, 18.18], [2.75, -7.65, 18.15], [2.72, -4.58, 18.18], [11.26, -3.44, 1.69], [10.38, -0.87, 1.7], [12.21, -6.01, 1.67], [3.08, -3.46, 1.65], [2.16, -0.89, 1.69], [4.02, -6.02, 1.7], [5.81, -3.44, 1.7], [4.92, -0.87, 1.71], [6.76, -6.01, 1.67], [8.53, -3.46, 1.66], [7.62, -0.89, 1.69], [9.47, -6.03, 1.7], [10.35, -4.75, 3.89], [9.44, -2.18, 3.91], [11.26, -7.33, 3.91], [2.16, -4.76, 3.9], [1.26, -2.19, 3.89], [3.07, -7.33, 3.88], [4.89, -4.76, 3.88], [3.98, -2.17, 3.9], [5.8, -7.32, 3.91], [7.62, -4.76, 3.9], [6.72, -2.19, 3.89], [8.52, -7.32, 3.9], [9.4, -6.05, 6.12], [8.54, -3.51, 6.11], [7.6, -0.91, 6.08], [12.15, -6.06, 6.09], [11.24, -3.51, 6.11], [10.34, -0.92, 6.09], [3.95, -6.05, 6.12], [3.06, -3.51, 6.09], [2.12, -0.9, 6.06], [6.68, -6.05, 6.11], [5.79, -3.51, 6.11], [4.87, -0.91, 6.08], [8.39, -7.36, 8.35], [7.62, -4.79, 8.43], [6.73, -2.26, 8.19], [11.17, -7.34, 8.24], [10.33, -4.81, 8.39], [9.48, -2.18, 8.35], [3.02, -7.37, 8.33], [2.15, -4.84, 8.38], [1.21, -2.29, 8.34], [5.67, -7.38, 8.33], [4.89, -4.79, 8.42], [3.92, -2.22, 8.17], [9.12, -3.14, 10.65], [5.26, -1.91, 10.38], [7.5, -1.02, 10.28], [0.9, -1.38, 10.61], [6.52, -7.53, 10.66], [12.27, -7.34, 10.53], [9.16, -6.07, 10.6], [3.74, -6.03, 10.6], [6.28, -4.38, 10.67], [11.72, -4.5, 10.68], [3.12, -3.18, 10.47]]}, "run_times": ["search for forms and paths on the learned potential PET-MAD, 3 runs (129 to 151 atoms): 23 to 1,447 s each on 16 vCPUs (AMD EPYC, Intel Xeon).", "r²SCAN relaxations of forms, paths and saddles in the DFT code, 55 runs (127 to 151 atoms): 118 to 8,907 s each on 8 vCPUs (AMD EPYC, AMD EPYC 9755, Intel Xeon).", "search for forms and paths on the learned potential PET-MAD, 29 runs (127 to 151 atoms): 1 to 1,625 s each on 8 vCPUs (AMD EPYC, Intel Xeon).", "r²SCAN single point, with a search for lower electronic states, in the DFT code, 11 runs (128 to 149 atoms): 265 to 745 s each on 16 vCPUs (AMD EPYC, Intel Xeon).", "PBEsol stresses of the perfect crystal, for its lattice, in the DFT code (1 atoms): 5 s on 16 vCPUs (AMD EPYC).", "PBEsol single point, with a search for lower electronic states, in the DFT code, 8 runs (127 to 150 atoms): 17 to 24 s each on one H200.", "RPBE stresses of the perfect crystal, for its lattice, in the DFT code (1 atoms): 4 s on 16 vCPUs (AMD EPYC).", "RPBE single point, with a search for lower electronic states, in the DFT code, 8 runs (127 to 150 atoms): 16 to 25 s each on one H200.", "r²SCAN single point, with a search for lower electronic states, in the DFT code, 13 runs (127 to 151 atoms): 32 to 55 s each on one H100.", "PBEsol single point, with a search for lower electronic states, in the DFT code, 4 runs (151 atoms): 260 to 291 s each on 16 vCPUs (AMD EPYC, Intel Xeon).", "RPBE single point, with a search for lower electronic states, in the DFT code, 4 runs (151 atoms): 230 to 442 s each on 16 vCPUs (AMD EPYC, Intel Xeon).", "r²SCAN single point, with a search for lower electronic states, in the DFT code, 2 runs (127 to 150 atoms): 33 to 35 s each on one H200.", "r²SCAN relaxations of forms, paths and saddles in the DFT code, 2 runs (129 atoms): 15 to 31 s each on one H100.", "PBEsol single point, with a search for lower electronic states, in the DFT code, 3 runs (129 atoms): 24 to 26 s each on one H100.", "RPBE single point, with a search for lower electronic states, in the DFT code, 3 runs (129 atoms): 21 to 23 s each on one H100."]}